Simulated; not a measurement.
{"material": "P-3m1 Nd₂O₂Se(0001) on Imma Ca₃GeO(110)", "family": "junctions of semiconductors and insulators", "design": {"substrate": "Ca3GeO", "film": "Nd2O2Se", "fit": 1}, "method": "One abrupt interface between two stoichiometric slabs in vacuum, at 0 K, with the film strained to the substrate. Indices are on the axes of each space group's standard setting. Each crystal was relaxed beforehand in r²SCAN+rVV10 in VASP. The learned potential PET-MAD ranked its faces and endings, and with D3 chose the arrangement, and but for magnetic metals and some other magnets set the film's thinning and inner displacements and each slab's far face, which DFT holds as they are. r²SCAN+rVV10 in our DFT code (PAW, 480 eV, dipole correction) relaxed up to 6 Å on each side of the interface, and the same atoms of each slab alone, for up to three pairs of endings. The values are those of the pair with the highest work of separation less the cost of its two cuts, which is the potential's less what the bare slabs gain in DFT. Band edges are those of the unstrained bulk crystals in HSE06, plus any spin–orbit shift from r²SCAN in VASP, lined up by the atoms' potentials in each slab's middle, and followed to the interface along any field there.", "check_against_measurements": {"summary": "The valence offsets were compared with published measurements on 103 pairs, whatever face was measured, and the conduction offsets on 40, many of them derived from measured gaps. They were 0.91 and 0.93 eV off (root mean square). Half of the valence offsets were within 0.38 eV, but 19 missed by over 1 eV, and the worst by 3.9 eV. Sorted afterwards, those with a face that is said to be made neutral by a partly filled plane, or with a warning of a field, did no better than predicting no change, and those with a gap of over 6 eV were about 1.2 eV off. The work and the dipole are unchecked. About a fifth of the library was added after this comparison: most of its magnets, ordered alloys and semimetals, every crystal of over 24 atoms, and those with Pr, Nd or a noble gas.", "properties": {"valence offset": {"bar": "missed, with a mean error in a change of 0.92 eV, against a bar of 0.35 and 1.76 for predicting no change", "least_change_taken_as_resolved": "0.95 eV"}, "conduction offset": {"bar": "missed, with a mean error in a change of 0.70 eV, against a bar of 0.35 and 1.42 for predicting no change", "least_change_taken_as_resolved": "0.95 eV"}}}, "known_limit": "Our DFT code often warns that a k-mesh, which is shifted off Γ, lacks the crystal's symmetry. For 107 bulk crystals with that warning, the HSE06 gaps were within 0.1 eV of VASP's. Its effect on the slabs is untested.", "warnings": ["The 4f electrons of Nd are held in the core, as for a trivalent atom, by pslibrary's PAW files with an added f projector that was set by agreement with VASP.", "In real Nd₂O₂Se, 4f levels can lie inside this gap, which may then be narrower, and neither code has them.", "Nothing tests how far the two crystals would react in time, or whether this interface could be grown. Other faces, endings or oxygen contents can give very different values."], "caution": "Some of these results are doubtful; see the notes after them.", "substrate": {"formula": "Ca3GeO", "space_group": "Imma", "lattice_lengths_A": [6.639, 9.387, 6.67], "face": "(110)", "cells_in_the_ending": 2, "outer_planes_before_relaxing": "O, Ca₆Ge₂ at 1.4 Å, O₂ at 2.7 Å", "on_the_relaxed_bare_face": "each element's outermost atom lies at a depth of 0.0 Å for O, 0.7 Å for Ca and 1.1 Å for Ge", "hse06_gap_eV": 0.61, "r2scan_rvv10_gap_without_spin_orbit_coupling_eV": 0.4, "spin_orbit_coupling_included": true, "bare_ionisation_energy_eV": 3.4, "bare_electron_affinity_eV": 2.79}, "film": {"formula": "Nd2O2Se", "space_group": "P-3m1", "lattice_lengths_A": [3.991, 3.991, 7.023], "face": "(0001)", "cells_in_the_ending": 1, "outer_planes_before_relaxing": "O, Nd at 0.6 Å, Se at 2.6 Å", "on_the_relaxed_bare_face": "each element's outermost atom lies at a depth of 0.0 Å for O, 0.6 Å for Nd and 2.7 Å for Se", "note": "The lattice lengths are the unstrained crystal's, and the bare levels the strained film's.", "hse06_gap_eV": 2.98, "r2scan_rvv10_gap_without_spin_orbit_coupling_eV": 2.46, "spin_orbit_coupling_included": true, "bare_ionisation_energy_eV": 5.02, "bare_electron_affinity_eV": 2.04}, "fit": "6 cells of Nd₂O₂Se(0001) on 2 of Ca₃GeO(110), with [1-100] along [001], in 76.7 Å² and 180 atoms; the film is strained by −3.5% and −4.0% in the plane and +3.5% along its normal", "values": {"valence_offset_eV": -2.57, "conduction_offset_eV": -0.2, "work_of_separation_J_per_m2": 1.46, "shortest_distance_across_A": 2.2, "interface_dipole_eV": -0.95, "alignment": "staggered (type II), with the lower conduction edge in Nd₂O₂Se and the higher valence edge in Ca₃GeO"}, "standard_errors": {"valence_offset_eV": 0.2, "conduction_offset_eV": 0.2, "interface_dipole_eV": 0.2}, "definitions": {"valence_offset_eV": "The film's valence edge less the substrate's.", "conduction_offset_eV": "The film's conduction edge less the substrate's.", "work_of_separation_J_per_m2": "The energy to part the interface into two relaxed slabs, with the film still strained.", "shortest_distance_across_A": "The shortest distance between an atom of the substrate and one of the film.", "interface_dipole_eV": "How far joining raises the film's levels against the substrate's, from where a common vacuum level puts them.", "standard_errors": "Rough allowances for tied endings, a field in a slab, charge in r²SCAN's bands or a semimetal's gap on the k-mesh. They aren't statistical, and leave out the method's own error."}, "search": ["the learned potential PET-MAD, with D3's dispersion, relaxed 32 placings of 2 pairs of endings, and has a work of separation of 1.43 J/m² for this one", "Ca₃GeO(110) is made neutral by a partly filled outer plane, and ends, before relaxing and in 2 cells of its face, in O, Ca₆Ge₂ at 1.4 Å, O₂ at 2.7 Å", "Nd₂O₂Se ends, before relaxing and in one cell of its face, in O, Nd at 0.6 Å, Se at 2.6 Å", "the potential has no spin, and was given La in place of Nd"], "other_endings": ["in the same DFT with Ca₃GeO ending in Ca₃Ge, O₂ at 1.4 Å, Ca₆Ge₂ at 2.7 Å, which ranks 0.63 J/m² behind: valence offset −2.29 eV, conduction offset +0.09 eV, dipole +0.09 eV and work of separation 0.74 J/m², with a bare ionisation energy of 2.65 eV for Ca₃GeO and O–Ca nearest across (its joined cell's furthest atom, of Ca, moved 0.49 Å)"], "bonding": "shortest distance across 2.20 Å (Nd–O, the film's atom first); contacts within 1.17 times their covalent radii and 0.7 Å of both atoms' shortest: Nd–O 1.3 per nm² at 2.20 Å, O–Ca 7.8 per nm² at 2.32–2.41 Å, Nd–Ge 2.6 per nm² at 2.95–2.98 Å", "structure": {"cell_A": [[-3.347, 5.77, 0.0], [-9.945, -5.77, 0.0], [0.0, 0.0, 60.48]], "symbols": "O Ca Ca Ca Ge Ca Ge Ca Ca O O Ca Ca Ca Ge Ca Ge Ca Ca O O Ca Ca Ca Ge Ca Ge Ca Ca O O Ca Ca Ca Ge Ca Ge Ca Ca O O Ca Ca Ca Ge Ca Ge Ca Ca O O Ca Ca Ca Ge Ca Ge Ca Ca O O Ca Ca Ca Ge Ca Ge Ca Ca O O Ca Ca Ca Ge Ca Ge Ca Ca O O Ca Ca Ca Ge Ca Ge Ca Ca O O Nd Se Nd O O Nd Se Nd O O Nd Se Nd O O Nd Se Nd O O Nd Se Nd O O Nd Se Nd O O Nd Se Nd O O Nd Se Nd O O Nd Se Nd O O Nd Se Nd O O Nd Se Nd O O Nd Se Nd O O Nd Se Nd O O Nd Se Nd O O Nd Se Nd O O Nd Se Nd O O Nd Se Nd O O Nd Se Nd O", "substrate_atoms": 90, "positions_from_the_learned_potential_A": [[-3.31, 5.61, 7.5], [-1.78, 0.26, 8.41], [-8.48, 0.92, 8.52], [-8.61, -4.56, 8.44], [-6.91, 3.68, 8.65], [-5.13, 1.26, 8.61], [-9.69, -1.8, 8.68], [-2.65, 3.78, 8.24], [-6.56, -1.84, 8.79], [-6.66, -3.85, 9.84], [-3.29, 1.86, 9.7], [-3.53, -0.04, 11.16], [-10.18, -0.08, 11.12], [-8.19, 2.64, 11.29], [-3.36, 5.76, 11.27], [-11.45, -3.15, 11.13], [-6.63, 0.03, 11.23], [-4.83, 3.11, 11.22], [-8.21, -2.82, 11.33], [-3.32, -1.91, 12.59], [-9.97, -1.92, 12.59], [-5.12, -1.04, 13.79], [-11.77, -1.04, 13.79], [-1.8, -0.71, 13.91], [-6.63, -3.84, 13.91], [-8.44, -0.71, 13.91], [-3.33, 1.93, 13.91], [-6.51, 2.01, 14.03], [-9.8, -3.76, 14.03], [-9.94, -5.77, 15.27], [-6.64, 0.0, 15.27], [-6.78, -2.01, 16.5], [-3.48, 3.76, 16.5], [-11.49, 0.72, 16.62], [-6.65, 3.84, 16.62], [-4.84, 0.72, 16.62], [-9.95, -1.93, 16.62], [-8.16, 1.05, 16.74], [-1.52, 1.05, 16.74], [-6.63, -3.84, 17.98], [-3.33, 1.92, 17.98], [-8.44, -2.97, 19.21], [-5.14, 2.8, 19.21], [-5.11, -2.64, 19.33], [-9.95, -5.76, 19.33], [-11.76, -2.64, 19.33], [-6.65, 0.01, 19.33], [-9.82, 0.09, 19.45], [-3.18, 0.09, 19.45], [-3.31, -1.92, 20.69], [-9.96, -1.92, 20.69], [-10.1, -3.93, 21.92], [-6.8, 1.84, 21.92], [-4.86, 4.56, 22.04], [-9.97, 1.92, 22.04], [-8.16, -1.21, 22.04], [-3.32, 1.92, 22.04], [-11.48, -0.88, 22.16], [-4.83, -0.88, 22.16], [-9.94, -5.77, 23.4], [-6.64, 0.0, 23.4], [-1.81, 0.88, 24.64], [-8.46, 0.88, 24.64], [-8.43, -4.56, 24.75], [-3.32, -1.91, 24.75], [-5.13, 1.21, 24.75], [-9.96, -1.91, 24.75], [-3.19, 3.93, 24.87], [-6.49, -1.84, 24.87], [-6.65, -3.83, 26.05], [-3.33, 1.94, 26.05], [-3.59, -0.03, 27.42], [-10.22, 0.0, 27.41], [-8.17, 2.6, 27.48], [-3.36, 5.76, 27.49], [-11.47, -3.14, 27.43], [-6.64, 0.02, 27.34], [-4.87, 3.08, 27.51], [-8.15, -2.63, 27.49], [-6.65, 3.83, 28.95], [-9.97, -1.92, 28.93], [-5.25, -1.46, 30.26], [-11.81, -1.3, 30.16], [-1.94, -0.59, 30.19], [-6.73, -3.9, 29.8], [-8.51, -0.51, 30.23], [-3.22, 1.94, 29.79], [-6.1, 1.88, 30.27], [-9.56, -3.81, 30.18], [-6.61, -0.02, 31.06], [-6.63, -0.03, 52.98], [-8.85, -0.03, 52.32], [-7.74, 1.9, 50.17], [-6.63, -0.02, 48.02], [-8.85, -0.02, 47.36], [-6.63, -0.03, 45.58], [-8.84, -0.02, 44.93], [-7.74, 1.9, 42.84], [-6.63, -0.02, 40.75], [-8.85, -0.02, 40.09], [-6.63, -0.03, 38.32], [-8.84, -0.03, 37.62], [-7.84, 1.84, 35.43], [-6.62, -0.02, 33.3], [-8.98, -0.19, 32.54], [-9.94, -1.95, 52.98], [-2.22, 3.82, 52.32], [-11.06, -0.02, 50.17], [-9.94, -1.95, 48.02], [-12.16, -1.95, 47.36], [-9.94, -1.95, 45.58], [-12.16, -1.95, 44.93], [-11.06, -0.02, 42.84], [-9.94, -1.95, 40.75], [-12.16, -1.95, 40.09], [-9.94, -1.95, 38.32], [-12.16, -1.94, 37.64], [-11.04, 0.08, 35.46], [-9.98, -1.95, 33.6], [-12.07, -1.71, 32.44], [-9.96, 1.9, 52.98], [-8.83, -3.87, 52.32], [-7.73, -1.95, 50.17], [-9.96, 1.9, 48.02], [-8.83, -3.87, 47.36], [-9.96, 1.9, 45.58], [-8.83, -3.87, 44.93], [-7.73, -1.95, 42.84], [-9.96, 1.9, 40.75], [-8.83, -3.87, 40.09], [-9.96, 1.9, 38.32], [-8.83, -3.87, 37.63], [-7.66, -2.01, 35.4], [-10.0, 1.89, 32.91], [-9.14, -3.86, 32.44], [-3.31, 1.9, 52.98], [-5.53, 1.9, 52.32], [-4.43, 3.82, 50.17], [-3.31, 1.9, 48.02], [-5.53, 1.9, 47.36], [-3.31, 1.9, 45.58], [-5.53, 1.9, 44.93], [-4.43, 3.82, 42.84], [-3.31, 1.9, 40.75], [-5.53, 1.9, 40.09], [-3.31, 1.9, 38.32], [-5.53, 1.9, 37.62], [-4.34, 3.75, 35.48], [-3.28, 1.93, 32.87], [-5.55, 2.1, 32.55], [-13.28, -0.03, 52.98], [-2.2, -0.03, 52.32], [-11.04, -3.87, 50.17], [-13.27, -0.02, 48.02], [-2.2, -0.02, 47.36], [-13.27, -0.03, 45.58], [-2.2, -0.02, 44.93], [-11.04, -3.87, 42.84], [-13.27, -0.02, 40.75], [-2.2, -0.02, 40.09], [-13.27, -0.03, 38.32], [-2.21, -0.03, 37.63], [-1.22, 1.89, 35.46], [-3.35, 5.75, 33.55], [-2.09, -0.2, 32.45], [-6.65, 3.82, 52.98], [-5.52, -1.95, 52.32], [-4.41, -0.02, 50.17], [-6.64, 3.82, 48.02], [-5.51, -1.95, 47.36], [-6.64, 3.82, 45.58], [-5.51, -1.95, 44.93], [-4.41, -0.02, 42.84], [-6.64, 3.82, 40.75], [-5.51, -1.95, 40.09], [-6.64, 3.82, 38.32], [-5.51, -1.95, 37.61], [-4.41, 0.1, 35.42], [-6.63, 3.83, 33.64], [-5.29, -2.01, 32.54]], "relaxed_positions_A": [[-3.31, 5.61, 7.5], [-1.78, 0.26, 8.41], [-8.48, 0.92, 8.52], [-8.61, -4.56, 8.44], [-6.91, 3.68, 8.65], [-5.13, 1.26, 8.61], [-9.69, -1.8, 8.68], [-2.65, 3.78, 8.24], [-6.56, -1.84, 8.79], [-6.66, -3.85, 9.84], [-3.29, 1.86, 9.7], [-3.53, -0.04, 11.16], [-10.18, -0.08, 11.12], [-8.19, 2.64, 11.29], [-3.36, 5.76, 11.27], [-11.45, -3.15, 11.13], [-6.63, 0.03, 11.23], [-4.83, 3.11, 11.22], [-8.21, -2.82, 11.33], [-3.32, -1.91, 12.59], [-9.97, -1.92, 12.59], [-5.12, -1.04, 13.79], [-11.77, -1.04, 13.79], [-1.8, -0.71, 13.91], [-6.63, -3.84, 13.91], [-8.44, -0.71, 13.91], [-3.33, 1.93, 13.91], [-6.51, 2.01, 14.03], [-9.8, -3.76, 14.03], [-9.94, -5.77, 15.27], [-6.64, 0.0, 15.27], [-6.78, -2.01, 16.5], [-3.48, 3.76, 16.5], [-11.49, 0.72, 16.62], [-6.65, 3.84, 16.62], [-4.84, 0.72, 16.62], [-9.95, -1.93, 16.62], [-8.16, 1.05, 16.74], [-1.52, 1.05, 16.74], [-6.63, -3.84, 17.98], [-3.33, 1.92, 17.98], [-8.44, -2.97, 19.21], [-5.14, 2.8, 19.21], [-5.11, -2.64, 19.33], [-9.95, -5.76, 19.33], [-11.76, -2.64, 19.33], [-6.65, 0.01, 19.33], [-9.82, 0.09, 19.45], [-3.18, 0.09, 19.45], [-3.31, -1.92, 20.69], [-9.96, -1.92, 20.69], [-10.1, -3.93, 21.92], [-6.8, 1.84, 21.92], [-4.86, 4.56, 22.04], [-9.97, 1.92, 22.04], [-8.16, -1.21, 22.04], [-3.32, 1.92, 22.04], [-11.48, -0.88, 22.16], [-4.83, -0.88, 22.16], [-9.94, -5.77, 23.4], [-6.64, 0.0, 23.4], [-1.81, 0.88, 24.64], [-8.46, 0.88, 24.64], [-8.43, -4.56, 24.75], [-3.32, -1.91, 24.75], [-5.13, 1.21, 24.75], [-9.96, -1.91, 24.75], [-3.19, 3.93, 24.87], [-6.49, -1.84, 24.87], [-6.65, -3.83, 26.08], [-3.33, 1.94, 26.08], [-3.59, -0.04, 27.41], [-10.2, -0.01, 27.41], [-8.16, 2.6, 27.48], [-3.36, 5.75, 27.58], [-11.46, -3.13, 27.43], [-6.64, 0.01, 27.38], [-4.87, 3.07, 27.5], [-8.15, -2.64, 27.5], [-6.65, 3.82, 28.96], [-9.97, -1.92, 28.93], [-5.26, -1.48, 30.26], [-11.8, -1.28, 30.15], [-1.93, -0.6, 30.19], [-6.74, -3.92, 29.84], [-8.49, -0.51, 30.23], [-3.21, 1.95, 29.83], [-6.08, 1.85, 30.26], [-9.58, -3.8, 30.19], [-6.6, -0.03, 31.05], [-6.63, -0.03, 52.77], [-8.85, -0.03, 52.11], [-7.74, 1.9, 49.97], [-6.63, -0.03, 47.81], [-8.85, -0.02, 47.15], [-6.63, -0.03, 45.38], [-8.85, -0.02, 44.72], [-7.75, 1.9, 42.63], [-6.63, -0.03, 40.55], [-8.85, -0.02, 39.89], [-6.63, -0.03, 38.11], [-8.84, -0.03, 37.46], [-7.81, 1.84, 35.37], [-6.61, -0.03, 33.26], [-8.93, -0.2, 32.57], [-9.94, -1.95, 52.77], [-2.22, 3.82, 52.11], [-11.06, -0.03, 49.97], [-9.94, -1.95, 47.81], [-12.16, -1.95, 47.15], [-9.94, -1.95, 45.38], [-12.16, -1.95, 44.72], [-11.06, -0.02, 42.63], [-9.94, -1.95, 40.55], [-12.16, -1.95, 39.89], [-9.94, -1.95, 38.11], [-12.16, -1.94, 37.48], [-11.05, 0.06, 35.4], [-9.97, -1.94, 33.56], [-12.05, -1.69, 32.47], [-9.96, 1.89, 52.77], [-8.83, -3.87, 52.11], [-7.73, -1.95, 49.97], [-9.96, 1.9, 47.81], [-8.83, -3.87, 47.15], [-9.96, 1.9, 45.38], [-8.83, -3.87, 44.72], [-7.73, -1.95, 42.63], [-9.96, 1.9, 40.55], [-8.83, -3.87, 39.89], [-9.96, 1.9, 38.11], [-8.83, -3.86, 37.46], [-7.67, -2.01, 35.34], [-10.0, 1.87, 32.82], [-9.16, -3.86, 32.48], [-3.31, 1.89, 52.77], [-5.53, 1.9, 52.11], [-4.43, 3.82, 49.97], [-3.31, 1.9, 47.81], [-5.53, 1.9, 47.15], [-3.31, 1.9, 45.38], [-5.53, 1.9, 44.72], [-4.43, 3.82, 42.63], [-3.31, 1.9, 40.55], [-5.53, 1.9, 39.89], [-3.31, 1.9, 38.11], [-5.54, 1.9, 37.46], [-4.35, 3.77, 35.41], [-3.27, 1.94, 32.78], [-5.57, 2.07, 32.58], [-13.28, -0.03, 52.77], [-2.2, -0.03, 52.11], [-11.04, -3.87, 49.97], [-13.27, -0.03, 47.81], [-2.2, -0.02, 47.15], [-13.27, -0.03, 45.38], [-2.2, -0.02, 44.72], [-11.04, -3.87, 42.63], [-13.27, -0.03, 40.55], [-2.2, -0.02, 39.89], [-13.27, -0.03, 38.11], [-2.2, -0.03, 37.46], [-1.2, 1.89, 35.39], [-3.35, 5.76, 33.52], [-2.08, -0.22, 32.48], [-6.65, 3.82, 52.77], [-5.52, -1.95, 52.11], [-4.41, -0.03, 49.97], [-6.64, 3.82, 47.81], [-5.51, -1.95, 47.15], [-6.64, 3.82, 45.38], [-5.51, -1.95, 44.72], [-4.41, -0.02, 42.63], [-6.64, 3.82, 40.55], [-5.51, -1.95, 39.89], [-6.64, 3.82, 38.11], [-5.51, -1.95, 37.44], [-4.4, 0.08, 35.35], [-6.63, 3.82, 33.59], [-5.31, -1.99, 32.57]], "largest_force_eV_per_A": 0.06}, "notes_on_the_results": {"warnings": ["Ca₃GeO's bare levels, and so the dipole, are those of its partly filled plane, and may be far from a real surface's. So may the line-up, where the crystals hardly bond.", "In the slab of Nd₂O₂Se, the elements' potentials have shifted from the bulk's by amounts that differ by 0.40 eV, and their mean places its edges.", "In r²SCAN's narrower gaps the two crystals' bands overlap, so charge that passes between them may make the offsets too small."]}, "run_times": ["structure search with the learned potential PET-MAD and D3 (180 atoms): 224 s on 16 vCPUs (Intel Xeon).", "r²SCAN+rVV10 potentials and edges of a bulk crystal in our DFT code, 2 runs (5 to 10 atoms): 5 to 11 s each on 16 vCPUs (AMD EPYC).", "HSE06 band edges of a bulk crystal in our DFT code (10 atoms): 8 s on 16 vCPUs (AMD EPYC).", "HSE06 band edges of a bulk crystal in our DFT code (5 atoms): 28 s on 16 vCPUs (AMD EPYC).", "r²SCAN+rVV10 relaxation of a slab in our DFT code, 5 runs (90 to 180 atoms): 91 to 2,332 s each on 16 vCPUs (AMD EPYC).", "r²SCAN+rVV10 single point of a slab in our DFT code, 5 runs (90 to 180 atoms): 40 to 359 s each on 16 vCPUs (AMD EPYC, Intel Xeon)."]}